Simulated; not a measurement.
{"formula": "V4MoSe10", "space_group": "R3m", "property": "effective masses", "method": {"name": "r²SCAN+rVV10 without spin–orbit coupling or phonons, as the bare bands' conductivity masses, averaged over each edge's carriers at 300 K", "program": "The DFT code and BoltzTraP2 26.3.1", "known_error": "We have no test on magnets, whose masses depend strongly on the functional."}, "notes": ["A carrier's mass is the harmonic mean over directions.", "The distance to the next band is the least at one k-point, among the states within 0.1 eV of the edge.", "A density-of-states mass is that of one band with both spins which would hold as many carriers.", "The moments are held in their order, which a real crystal may have lost at 300 K. Another order, even of nearly the same energy, can halve or double a heavy mass.", "Values are capped at 50 mₑ. A heavier mass is only rough, and the interpolation's noise can make it far too light.", "Coordinates of k are in the reciprocal axes of the conventional cell.", "The remaining notes are on the crystal's structure and ground state.", "r²SCAN+rVV10 can choose the wrong magnetic order, or give one to a crystal that really has none."], "caution": "Some of these results are doubtful; see the notes after them.", "structure": {"cell": {"a": 3.329, "c": 96.254}, "sites": [["V", "3a", 0, 0, 0], ["V", "3a", 0, 0, 0.2004], ["V", "3a", 0, 0, 0.3998], ["V", "3a", 0, 0, 0.6002], ["Mo", "3a", 0, 0, 0.8003], ["Se", "3a", 0, 0, 0.05], ["Se", "3a", 0, 0, 0.0829], ["Se", "3a", 0, 0, 0.2505], ["Se", "3a", 0, 0, 0.2834], ["Se", "3a", 0, 0, 0.4498], ["Se", "3a", 0, 0, 0.4841], ["Se", "3a", 0, 0, 0.6502], ["Se", "3a", 0, 0, 0.6831], ["Se", "3a", 0, 0, 0.8507], ["Se", "3a", 0, 0, 0.8836]], "relaxed_in": "r²SCAN+rVV10", "starting_structure": "a guess, made by putting other elements into another crystal's structure, and relaxing or resizing it with learned potentials"}, "values": {"electron_mass_mₑ": 1.3, "electron_masses_by_direction_mₑ": {"in the ab plane": 0.86, "along c": "over 50"}, "electron_density_of_states_mass_mₑ": 5.4, "effective_density_of_conduction_states_at_300_K_per_cm3": 3.1e+20, "conduction_bottom_at": "near k = (0.33, 0.33, 0)", "distance_to_the_next_conduction_band_of_its_spin_eV": 0.01, "distance_to_the_conduction_bottom_of_the_other_spin_eV": 0.01, "hole_mass_mₑ": 1.8, "hole_masses_by_direction_mₑ": {"in the ab plane": 1.2, "along c": "over 50"}, "hole_density_of_states_mass_mₑ": 1.3, "effective_density_of_valence_states_at_300_K_per_cm3": 3.5e+19, "valence_top_at": "zone-boundary point k = (0, 0, 1.5)", "distance_to_the_next_valence_band_of_its_spin_eV": 0.21, "distance_to_the_valence_top_of_the_other_spin_eV": 0.01}, "ground_state": {"method": "r²SCAN+rVV10", "program": "dft", "energy_above_hull_meV_per_atom": 5, "magnetic_order": "ferrimagnetic", "kind_of_order_is_decided_in_this_method": false}, "notes_on_the_results": {"notes": ["Electrons, whose edge lies at a point near k = (0.33, 0.33, 0): 0.86 mₑ in the ab plane and over 63000 along c, with a harmonic mean of 1.30. Their density-of-states mass, that of one band with both spins which would hold as many carriers as all their valleys do, is 5.36 mₑ. At the edge's own wavevector, the next band of its spin lies 0.02 eV higher. Among the states within 0.1 eV of the edge, that vertical distance falls to about 0.01 eV. The other spin's edge lies about 0.01 eV higher.", "Holes, whose edge lies at the zone-boundary point k = (0, 0, 1.5): 1.19 mₑ in the ab plane and 1000 along c, with a harmonic mean of 1.78. Their density-of-states mass, that of one band with both spins which would hold as many carriers as all their valleys do, is 1.26 mₑ. At the edge's own wavevector, the next band of its spin lies 0.30 eV lower. Among the states within 0.1 eV of the edge, that vertical distance falls to about 0.21 eV. The other spin's edge lies about 0.01 eV lower.", "The gap of these bands, 0.11 eV, is well under HSE06's, 0.28, but HSE06 can overstate the gaps of such compounds, so either may be the nearer.", "The real crystal may be a metal, without these band edges.", "The remaining notes are on the crystal's structure and ground state.", "The magnetic order is undecided, since the lowest states are too close to rank with confidence. Its opposed V moments are equal, as in an antiferromagnet, and it counts as ferrimagnetic only because no symmetry relates their sites.", "Calculated moments can open a gap as narrow as this crystal's in one that is really a metal, as r²SCAN's do in TaSe₂, though a real gap may also be wider."]}, "run_times": {"this_property": ["r²SCAN+rVV10 single point with band energies, 6 runs (15 atoms, 512 k-points, spin-polarised): from 43 s (bands at 21 k-points) to 2.6 min (bands at 320 k-points) on 16 vCPUs (AMD EPYC), summing to 9.9 min.", "BoltzTraP2, band interpolation and Boltzmann transport (15 atoms, 14 bands, 372 irreducible k-points): 7 s on 4 vCPUs (AMD EPYC).", "Together these used 2.6 vCPU-hours."]}}